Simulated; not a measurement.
{"title": "Diffusion of Ga through ZrN, as an interstitial", "series": ["Ga in conducting nitrides, between the sites", "Guests in ZrN, between the sites"], "method": "Plane-wave PAW DFT in our DFT code, in a neutral periodic cell of the ideal crystal, of fixed size, at 0 K, with no zero-point energy or spin–orbit coupling. The learned potential PET-OMat-S 1.0 proposed starting structures, and gives none of the values. r²SCAN relaxed them with quicker settings: a 2×2×2 k-mesh, a smearing of 0.2 eV, coarser grids, larger cores for a host's late metals, and plane waves that fade out around 390 eV. r²SCAN's energies are single points at those structures, on a 6×6×6 mesh (interpolated from a coarser one) with that cutoff at 510 eV and a search for lower electronic and magnetic states, and are extrapolated from a smearing of 0.1 eV to none. PBEsol, RPBE and optB86b-vdW gave single points on the coarse mesh, with spin only where r²SCAN has moments and with those structures stretched to each one's own lattice, and take r²SCAN's correction for the mesh.", "search": "The potential found 13 forms and tried 77 paths between them. r²SCAN then made 15 relaxations, screened the saddles that could matter by single points, and made 5 climbing-image elastic bands, from bent starts. No saddle's vibrations were calculated. The search lets the guest push out a host atom that stays near, but adds no other defect to the ideal crystal. This is diffusion through the perfect lattice, while in a real film grain boundaries are often much faster.", "definitions": "The migration barrier is the highest saddle of the lowest path found on which the guest can travel without end, over the defect's lowest form. The highest saddle over the guest's own element is the solution energy plus the barrier. The guest comes from orthorhombic (α) Ga. A relaxation volume is by how much the defect would swell a free crystal, and directions are on the conventional cell's three axes.", "known_errors": "Interstitials' barriers in compounds haven't been checked against measurements. In tests, a final mesh 1.6 times as dense moved 9 barriers by 0.01 eV on average (0.4% of their size, and 0.03 eV at most), and 21 vacancies' formation energies by 0.03 eV on average (1.4% of their size, and 0.13 eV at most). Cells of twice the size moved 14 barriers by 0.09 eV on average (3.0% of their size, and 0.39 eV at most), and 12 vacancies' formation energies by 0.07 eV on average (2.3% of their size, and 0.29 eV at most). VASP in our DFT code's place moved 7 barriers by 0.01 eV on average (0.3% of their size, and 0.02 eV at most), and 4 vacancies' formation energies by 0.01 eV on average (0.3% of their size, and 0.02 eV at most). The search can miss a lower path or form. Of 53 routes that a test searched again, twice as hard and with other potentials, 4 ended with a saddle or a resting form over 0.1 eV lower, and 2 with one that much higher, by up to 23% of the barrier. ", "host": {"name": "ZrN", "structure": "rock salt", "space_group": "Fm-3m (225)", "r²SCAN lattice constants, Å": [4.586, 4.586, 4.586], "r²SCAN bulk modulus, GPa": 262, "supercell": "128 sites, at least 12.97 Å from their images", "formation energy, eV per atom": {"r²SCAN": -1.94, "PBEsol": -1.94, "RPBE": -1.54, "optB86b-vdW": -1.95}, "r²SCAN mean Bader charges, e": {"Zr": 1.98, "N": -1.98}, "r²SCAN chemical potentials, in eV from the pure elements'": {"Zr-rich (where N vacancies cost nothing)": {"Zr": -0.4, "N": -3.48}, "N-rich (where Zr vacancies cost nothing)": {"Zr": -2.62, "N": -1.26}}}, "values": {"migration barrier, eV": {"r²SCAN": 3.08, "PBEsol": 2.76, "RPBE": 2.79, "optB86b-vdW": 2.8}, "solution energy, eV": {"r²SCAN": 8.06, "PBEsol": 8.26, "RPBE": 7.91, "optB86b-vdW": 8.16}, "highest saddle over the guest's own element, eV": {"r²SCAN": 11.15, "PBEsol": 11.01, "RPBE": 10.7, "optB86b-vdW": 10.96}, "directions": "That barrier is for travel in all three dimensions.", "with the guest never resting on a host atom's site": {"lowest such form over the lowest of all, eV": {"r²SCAN": 2.24, "PBEsol": 1.77, "RPBE": 2.06, "optB86b-vdW": 1.96}, "migration barrier from that form, eV": {"r²SCAN": 0.84, "PBEsol": 0.99, "RPBE": 0.74, "optB86b-vdW": 0.84}}, "agreement": "r²SCAN, PBEsol, RPBE and optB86b-vdW put the migration barrier from 2.76 to 3.08 eV, a spread of 10% of r²SCAN's value."}, "rates": {"about": "Each is log₁₀ of a rate in s⁻¹, as ν exp(−E/kT) with that functional's energy. ν is 6.4 THz, the frequency in a sine-shaped well of the limiting hop's r²SCAN height, length and mass. That leaves out the entropy and the number of equivalent hops, which can add two or more decades, and an error of 0.1 eV is 0.75 decades at 400 °C.", "one interstitial's passages over the highest saddle": {"100 °C": {"r²SCAN": -28.8, "PBEsol": -24.4, "RPBE": -24.9, "optB86b-vdW": -25.0}, "400 °C": {"r²SCAN": -10.3, "PBEsol": -7.8, "RPBE": -8.1, "optB86b-vdW": -8.1}, "800 °C": {"r²SCAN": -1.7, "PBEsol": -0.1, "RPBE": -0.3, "optB86b-vdW": -0.3}}}, "the lowest form, in r²SCAN": {"form": "The guest is on a site of N, 0.09 Å from its centre. An atom of N lies off the sites, 1.85 Å from the guest.", "guest's nearest atoms' distances, Å": {"N": [1.85]}, "guest's Bader charge, e": -0.92, "guest's Bader volume, Å³": 16.2, "guest's moment, μB": 0.0, "relaxation volume, Å³": 23.9, "atoms around the guest (x y z from it, Å)": "N 1.07 1.07 -1.07; Zr 0.05 0.05 2.44; Zr 0.05 -2.44 -0.06; Zr -2.44 0.05 -0.06; Zr 0.02 2.52 -0.01; Zr 2.52 0.02 -0.01; Zr 0.02 0.02 -2.53; N 0.05 -2.27 2.27; N -2.27 0.05 2.27; N -2.27 -2.27 -0.05; N 2.39 -2.27 -0.05; N -2.27 2.39 -0.05; N -2.27 0.06 -2.39; N 0.06 -2.27 -2.39; N 2.39 0.05 2.28; N 0.05 2.39 2.28"}, "the highest saddle, in r²SCAN": {"on a hop in which": "the guest moves 1.15 Å", "guest's nearest atoms' distances, Å": {"N": [1.95, 1.95], "Zr": [2.29, 2.29]}, "guest's Bader charge, e": 0.45, "guest's Bader volume, Å³": 10.7, "guest's moment, μB": 0.0, "relaxation volume, Å³": 23.0, "atoms around the guest (x y z from it, Å)": "N -1.32 -1.33 -0.51; N 1.34 1.33 -0.49; Zr -1.56 1.58 -0.57; Zr 1.58 -1.56 -0.57; N -1.23 1.25 1.84; N 1.25 -1.23 1.84; Zr -1.18 -1.18 1.93; Zr 1.21 1.20 1.92; Zr -1.12 -1.13 -2.75; Zr 1.14 1.14 -2.75; N -1.18 1.20 -2.76; N 1.21 -1.19 -2.76"}, "path": {"about": "Energies here are r²SCAN's with the quicker settings, over form A, which is the lowest with the final ones. These hops can be repeated without end, and each round advances the guest by 1.62 Å along [0 1 -1] on average.", "forms": {"A": {"energy, eV": 0.0, "form": "The guest is on a site of N, 0.09 Å from its centre. An atom of N lies off the sites, 1.85 Å from the guest."}, "B": {"energy, eV": 2.34, "form": "The guest lies off the sites, 1.97 Å from the nearest."}, "C": {"energy, eV": 2.99, "form": "The guest lies off the sites, 1.62 Å from the nearest."}}, "hops": [{"from": "B", "to": "C", "in which": "the guest moves 1.15 Å", "top, eV": 3.12}, {"from": "C", "to": "B", "in which": "the guest moves 1.15 Å", "top, eV": 3.12}]}, "run_times": ["r²SCAN relaxation of the perfect supercell, in our DFT code (128 atoms): 57 s on 16 vCPUs (AMD EPYC).", "r²SCAN single points at the full cutoff, on the fine mesh with a search for lower electronic states, and on the coarse mesh, in our DFT code (128 atoms): 1,172 s on 16 vCPUs (Intel Xeon).", "single points in PBEsol, RPBE, optB86b-vdW, in our DFT code (128 atoms): 121 s on 8 vCPUs (AMD EPYC).", "relaxations of a reference crystal or molecule in each functional, in our DFT code, 8 runs (2 to 8 atoms): 6 to 79 s each on 8 vCPUs (AMD EPYC).", "a search for forms and paths with the learned potential PET-OMat-S 1.0, which only proposes structures (129 atoms): 1,821 s on 8 vCPUs (AMD EPYC).", "a stretch of the search for the lowest path, which is many r²SCAN relaxations and elastic bands, in our DFT code (129 atoms): 149 s on one H100.", "r²SCAN single points at the full cutoff, on the fine mesh with a search for lower electronic states, and on the coarse mesh, in our DFT code, 4 runs (129 atoms): 35 to 46 s each on one H100.", "single points in PBEsol, RPBE, optB86b-vdW, in our DFT code (129 atoms): 31 s on one H100."]}